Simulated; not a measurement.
{"material": "Fm-3m GeTe(110) on R-3c Ba₃W₂O₉(01-12)", "family": "junctions of semiconductors and insulators", "design": {"substrate": "Ba3W2O9", "film": "GeTe Fm-3m", "fit": 1}, "method": "One abrupt interface between two stoichiometric slabs in vacuum, at 0 K, with the film strained to the substrate. Indices are on the axes of each space group's standard setting. Each crystal was relaxed beforehand in r²SCAN+rVV10 in VASP. The learned potential PET-MAD ranked its faces and endings, and with D3 chose the arrangement, and but for magnetic metals and some other magnets set the film's thinning and inner displacements and each slab's far face, which DFT holds as they are. r²SCAN+rVV10 in our DFT code (PAW, 480 eV, dipole correction) relaxed up to 6 Å on each side of the interface, and the same atoms of each slab alone, for up to three pairs of endings. The values are those of the pair with the highest work of separation less the cost of its two cuts, which is the potential's less what the bare slabs gain in DFT. Band edges are those of the unstrained bulk crystals in HSE06, plus any spin–orbit shift from r²SCAN in VASP, lined up by the atoms' potentials in each slab's middle, and followed to the interface along any field there.", "check_against_measurements": {"summary": "The valence offsets were compared with published measurements on 103 pairs, whatever face was measured, and the conduction offsets on 40, many of them derived from measured gaps. They were 0.91 and 0.93 eV off (root mean square). Half of the valence offsets were within 0.38 eV, but 19 missed by over 1 eV, and the worst by 3.9 eV. Sorted afterwards, those with a face that is said to be made neutral by a partly filled plane, or with a warning of a field, did no better than predicting no change, and those with a gap of over 6 eV were about 1.2 eV off. The work and the dipole are unchecked. About a fifth of the library was added after this comparison: most of its magnets, ordered alloys and semimetals, every crystal of over 24 atoms, and those with Pr, Nd or a noble gas.", "properties": {"valence offset": {"bar": "missed, with a mean error in a change of 0.92 eV, against a bar of 0.35 and 1.76 for predicting no change", "least_change_taken_as_resolved": "0.95 eV"}, "conduction offset": {"bar": "missed, with a mean error in a change of 0.70 eV, against a bar of 0.35 and 1.42 for predicting no change", "least_change_taken_as_resolved": "0.95 eV"}}}, "known_limit": "Our DFT code often warns that a k-mesh, which is shifted off Γ, lacks the crystal's symmetry. For 107 bulk crystals with that warning, the HSE06 gaps were within 0.1 eV of VASP's. Its effect on the slabs is untested.", "warnings": ["Spin–orbit coupling may close or invert GeTe's gap, which these edges don't allow for, so they may be out by a few tenths of an eV.", "Only those faces of Ba₃W₂O₉ that have small cells were tried, so it may have one of lower energy.", "Nothing tests how far the two crystals would react in time, or whether this interface could be grown. Other faces, endings or oxygen contents can give very different values."], "caution": "Some of these results are doubtful; see the notes after them.", "substrate": {"formula": "Ba3W2O9", "space_group": "R-3c", "lattice_lengths_A": [10.1, 10.1, 13.839], "face": "(01-12)", "cells_in_the_ending": 1, "outer_planes_before_relaxing": "O₂, Ba₂O₂ at 0.9 Å, W₂O₂ at 1.6 Å, O₂ at 1.8 Å (the cut goes through a plane of O₄, and leaves it partly filled, with O₂)", "on_the_relaxed_bare_face": "each element's outermost atom lies at a depth of 0.0 Å for O, 1.0 Å for Ba and 1.3 Å for W", "hse06_gap_eV": 4.92, "r2scan_rvv10_gap_without_spin_orbit_coupling_eV": 3.89, "spin_orbit_coupling_included": true, "bare_ionisation_energy_eV": 7.13, "bare_electron_affinity_eV": 2.21}, "film": {"formula": "GeTe", "space_group": "Fm-3m", "lattice_lengths_A": [5.945, 5.945, 5.945], "face": "(110)", "cells_in_the_ending": 1, "outer_planes_before_relaxing": "GeTe, GeTe at 2.1 Å", "on_the_relaxed_bare_face": "each element's outermost atom lies at a depth of 0.0 Å for Te and 0.2 Å for Ge", "note": "The lattice lengths are the unstrained crystal's, and the bare levels the strained film's.", "hse06_gap_eV": 0.28, "r2scan_rvv10_gap_without_spin_orbit_coupling_eV": 0.12, "spin_orbit_coupling_included": true, "bare_ionisation_energy_eV": 4.55, "bare_electron_affinity_eV": 4.26}, "fit": "3 cells of GeTe(110) on 1 of Ba₃W₂O₉(01-12), with [1-1-2] along [01-1-1], in 75.1 Å² and 178 atoms; the film is strained by +2.1% and −1.9% in the plane and +0.4% along its normal", "values": {"valence_offset_eV": 3.63, "conduction_offset_eV": -1.01, "work_of_separation_J_per_m2": 0.44, "shortest_distance_across_A": 2.04, "interface_dipole_eV": 1.05, "alignment": "straddling (type I), with the lower conduction edge in GeTe and the higher valence edge in GeTe"}, "standard_errors": {}, "definitions": {"valence_offset_eV": "The film's valence edge less the substrate's.", "conduction_offset_eV": "The film's conduction edge less the substrate's.", "work_of_separation_J_per_m2": "The energy to part the interface into two relaxed slabs, with the film still strained.", "shortest_distance_across_A": "The shortest distance between an atom of the substrate and one of the film.", "interface_dipole_eV": "How far joining raises the film's levels against the substrate's, from where a common vacuum level puts them."}, "search": ["the learned potential PET-MAD, with D3's dispersion, relaxed 32 placings, and has a work of separation of 0.55 J/m² for this one", "Ba₃W₂O₉ ends, before relaxing and in one cell of its face, in O₂, Ba₂O₂ at 0.9 Å, W₂O₂ at 1.6 Å, O₂ at 1.8 Å (the cut goes through a plane of O₄, and leaves it partly filled, with O₂)", "GeTe ends, before relaxing and in one cell of its face, in GeTe, GeTe at 2.1 Å"], "other_endings": [], "bonding": "shortest distance across 2.04 Å (Ge–O, the film's atom first); contacts within 1.17 times their covalent radii and 0.7 Å of both atoms' shortest: Ge–O 1.3 per nm² at 2.04 Å, Te–Ba 5.3 per nm² at 3.51–4.05 Å", "structure": {"cell_A": [[7.435, 0.0, 0.0], [0.0, 10.1, 0.0], [0.0, 0.0, 57.6]], "symbols": "O O Ba Ba O O W W O O O O Ba Ba O O O O O O W W O O Ba Ba O O O O Ba Ba O O W W O O O O Ba Ba O O O O O O W W O O Ba Ba O O O O Ba Ba O O W W O O O O Ba Ba O O O O O O W W O O Ba Ba O O O O Ba Ba O O W W O O O O Ba Ba O O O O O O W W O O Ba Ba O O Ge Te Ge Te Ge Te Ge Te Ge Te Ge Te Ge Te Ge Te Ge Te Ge Te Ge Te Ge Te Ge Te Ge Te Ge Te Ge Te Ge Te Ge Te Ge Te Ge Te Ge Te Ge Te Ge Te Ge Te Ge Te Ge Te Ge Te Ge Te Ge Te Ge Te Ge Te Ge Te Ge Te", "substrate_atoms": 112, "positions_from_the_learned_potential_A": [[0.38, 1.06, 6.54], [4.1, 3.99, 6.54], [1.54, 3.4, 7.54], [5.26, 1.65, 7.54], [1.57, 8.51, 7.35], [5.29, 6.64, 7.35], [1.0, 0.01, 7.87], [4.71, 5.04, 7.87], [2.64, 0.84, 8.13], [6.36, 4.21, 8.13], [6.58, 9.45, 8.33], [2.86, 5.7, 8.33], [0.08, 6.86, 9.1], [3.8, 8.3, 9.1], [0.16, 1.53, 9.2], [3.87, 3.52, 9.19], [4.88, 5.76, 9.87], [1.16, 9.39, 9.87], [1.38, 4.23, 10.04], [5.1, 0.82, 10.05], [3.0, 5.03, 10.3], [6.72, 0.03, 10.3], [2.52, 6.69, 10.86], [6.23, 8.46, 10.85], [2.44, 1.63, 10.9], [6.16, 3.42, 10.91], [3.62, 4.26, 11.82], [7.34, 0.79, 11.82], [7.29, 5.86, 11.95], [3.57, 9.29, 11.95], [1.03, 8.43, 12.8], [4.75, 6.72, 12.8], [0.97, 3.41, 12.84], [4.69, 1.64, 12.84], [0.49, 5.05, 13.45], [4.21, 0.0, 13.45], [2.08, 5.88, 13.72], [5.8, 9.27, 13.72], [6.01, 4.31, 13.8], [2.3, 0.74, 13.8], [7.01, 1.72, 14.59], [3.3, 3.33, 14.59], [7.01, 6.52, 14.59], [3.3, 8.63, 14.59], [4.3, 0.74, 15.39], [0.58, 4.31, 15.39], [0.8, 9.27, 15.47], [4.51, 5.88, 15.47], [2.39, 0.0, 15.74], [6.11, 5.05, 15.74], [1.9, 1.64, 16.35], [5.62, 3.41, 16.35], [1.84, 6.72, 16.39], [5.56, 8.43, 16.39], [3.02, 9.29, 17.23], [6.74, 5.86, 17.23], [6.71, 0.81, 17.38], [2.99, 4.24, 17.38], [0.46, 3.38, 18.23], [4.18, 1.67, 18.23], [0.4, 8.46, 18.27], [4.12, 6.69, 18.27], [7.35, 0.0, 18.87], [3.63, 5.05, 18.87], [1.5, 0.83, 19.14], [5.22, 4.22, 19.14], [5.44, 9.36, 19.23], [1.72, 5.79, 19.23], [6.44, 6.77, 20.02], [2.72, 8.38, 20.02], [6.44, 1.47, 20.02], [2.72, 3.58, 20.02], [3.72, 5.79, 20.81], [0.0, 9.36, 20.81], [0.22, 4.22, 20.9], [3.94, 0.83, 20.9], [1.81, 5.05, 21.17], [5.53, 0.0, 21.17], [1.33, 6.69, 21.77], [5.04, 8.46, 21.77], [1.27, 1.67, 21.81], [4.99, 3.38, 21.81], [2.46, 4.24, 22.68], [6.16, 0.81, 22.68], [6.1, 5.85, 22.85], [2.4, 9.24, 22.9], [7.31, 8.47, 23.64], [3.62, 6.71, 23.61], [7.23, 3.43, 23.77], [3.49, 1.62, 23.78], [6.78, 5.09, 24.34], [3.01, 10.08, 24.38], [0.95, 5.89, 24.56], [4.63, 9.3, 24.64], [4.85, 4.32, 24.78], [1.1, 0.7, 24.73], [5.89, 1.76, 25.44], [2.18, 3.29, 25.46], [5.88, 6.57, 25.46], [2.14, 8.63, 25.6], [3.11, 0.75, 26.32], [6.9, 4.4, 26.28], [7.11, 9.28, 26.55], [3.4, 5.88, 26.48], [1.24, 0.11, 26.71], [5.01, 5.02, 26.66], [0.63, 1.72, 27.12], [4.48, 3.47, 27.33], [0.76, 6.67, 27.1], [4.46, 8.46, 27.16], [1.82, 9.47, 28.32], [5.68, 6.03, 28.14], [5.18, 5.42, 50.8], [0.47, 3.6, 51.06], [1.56, 5.37, 49.17], [6.64, 6.97, 48.95], [5.15, 5.42, 46.63], [0.44, 3.62, 46.71], [1.62, 5.32, 44.67], [6.57, 7.01, 44.67], [5.33, 5.32, 42.56], [0.38, 3.64, 42.56], [1.62, 5.32, 40.45], [6.57, 7.01, 40.45], [5.33, 5.32, 38.34], [0.38, 3.64, 38.34], [1.62, 5.32, 36.23], [6.57, 7.01, 36.23], [5.57, 5.34, 34.1], [0.32, 3.65, 34.19], [1.65, 5.22, 31.89], [6.55, 7.05, 31.99], [5.53, 5.32, 30.0], [0.37, 3.76, 29.83], [0.23, 8.78, 50.8], [2.95, 6.97, 51.06], [4.03, 8.74, 49.17], [1.68, 0.23, 48.95], [0.19, 8.78, 46.63], [2.92, 6.98, 46.71], [4.09, 8.69, 44.67], [1.62, 0.27, 44.67], [0.38, 8.69, 42.56], [2.85, 7.01, 42.56], [4.09, 8.69, 40.45], [1.62, 0.27, 40.45], [0.38, 8.69, 38.34], [2.85, 7.01, 38.34], [4.09, 8.69, 36.23], [1.62, 0.27, 36.23], [0.58, 8.61, 34.23], [2.82, 7.03, 34.2], [4.28, 8.69, 31.9], [1.64, 0.36, 31.86], [0.83, 8.76, 29.88], [2.88, 6.94, 30.06], [2.7, 2.05, 50.8], [5.43, 0.24, 51.06], [6.51, 2.0, 49.17], [4.16, 3.6, 48.95], [2.67, 2.05, 46.63], [5.4, 0.25, 46.71], [6.57, 1.96, 44.67], [4.09, 3.64, 44.67], [2.85, 1.96, 42.56], [5.33, 0.27, 42.56], [6.57, 1.96, 40.45], [4.09, 3.64, 40.45], [2.85, 1.96, 38.34], [5.33, 0.27, 38.34], [6.57, 1.96, 36.23], [4.09, 3.64, 36.23], [3.11, 1.97, 34.19], [5.3, 0.31, 34.17], [6.72, 2.01, 31.78], [4.0, 3.58, 32.04], [3.1, 1.91, 30.02], [5.34, 0.34, 29.91]], "relaxed_positions_A": [[0.38, 1.06, 6.54], [4.1, 3.99, 6.54], [1.54, 3.4, 7.54], [5.26, 1.65, 7.54], [1.57, 8.51, 7.35], [5.29, 6.64, 7.35], [1.0, 0.01, 7.87], [4.71, 5.04, 7.87], [2.64, 0.84, 8.13], [6.36, 4.21, 8.13], [6.58, 9.45, 8.33], [2.86, 5.7, 8.33], [0.08, 6.86, 9.1], [3.8, 8.3, 9.1], [0.16, 1.53, 9.2], [3.87, 3.52, 9.19], [4.88, 5.76, 9.87], [1.16, 9.39, 9.87], [1.38, 4.23, 10.04], [5.1, 0.82, 10.05], [3.0, 5.03, 10.3], [6.72, 0.03, 10.3], [2.52, 6.69, 10.86], [6.23, 8.46, 10.85], [2.44, 1.63, 10.9], [6.16, 3.42, 10.91], [3.62, 4.26, 11.82], [7.34, 0.79, 11.82], [7.29, 5.86, 11.95], [3.57, 9.29, 11.95], [1.03, 8.43, 12.8], [4.75, 6.72, 12.8], [0.97, 3.41, 12.84], [4.69, 1.64, 12.84], [0.49, 5.05, 13.45], [4.21, 0.0, 13.45], [2.08, 5.88, 13.72], [5.8, 9.27, 13.72], [6.01, 4.31, 13.8], [2.3, 0.74, 13.8], [7.01, 1.72, 14.59], [3.3, 3.33, 14.59], [7.01, 6.52, 14.59], [3.3, 8.63, 14.59], [4.3, 0.74, 15.39], [0.58, 4.31, 15.39], [0.8, 9.27, 15.47], [4.51, 5.88, 15.47], [2.39, 0.0, 15.74], [6.11, 5.05, 15.74], [1.9, 1.64, 16.35], [5.62, 3.41, 16.35], [1.84, 6.72, 16.39], [5.56, 8.43, 16.39], [3.02, 9.29, 17.23], [6.74, 5.86, 17.23], [6.71, 0.81, 17.38], [2.99, 4.24, 17.38], [0.46, 3.38, 18.23], [4.18, 1.67, 18.23], [0.4, 8.46, 18.27], [4.12, 6.69, 18.27], [7.35, 0.0, 18.87], [3.63, 5.05, 18.87], [1.5, 0.83, 19.14], [5.22, 4.22, 19.14], [5.44, 9.36, 19.23], [1.72, 5.79, 19.23], [6.44, 6.77, 20.02], [2.72, 8.38, 20.02], [6.44, 1.47, 20.02], [2.72, 3.58, 20.02], [3.72, 5.79, 20.81], [0.0, 9.36, 20.81], [0.22, 4.22, 20.9], [3.94, 0.83, 20.9], [1.81, 5.05, 21.17], [5.53, 0.0, 21.17], [1.33, 6.69, 21.77], [5.04, 8.46, 21.77], [1.27, 1.67, 21.81], [4.99, 3.38, 21.81], [2.45, 4.23, 22.66], [6.16, 0.81, 22.66], [6.1, 5.84, 22.76], [2.41, 9.26, 22.86], [7.29, 8.5, 23.72], [3.61, 6.72, 23.66], [7.23, 3.43, 23.73], [3.51, 1.63, 23.72], [6.77, 5.11, 24.28], [3.02, 10.1, 24.34], [0.95, 5.9, 24.51], [4.64, 9.31, 24.61], [4.86, 4.34, 24.72], [1.13, 0.72, 24.68], [5.89, 1.82, 25.5], [2.2, 3.32, 25.43], [5.88, 6.6, 25.35], [2.15, 8.66, 25.57], [3.13, 0.77, 26.27], [6.88, 4.43, 26.22], [7.13, 9.3, 26.5], [3.4, 5.91, 26.38], [1.27, 0.13, 26.71], [5.01, 5.07, 26.65], [0.65, 1.74, 27.09], [4.47, 3.52, 27.31], [0.79, 6.66, 27.11], [4.49, 8.49, 27.17], [1.81, 9.48, 28.3], [5.67, 6.1, 28.02], [5.17, 5.43, 50.85], [0.46, 3.61, 51.11], [1.55, 5.38, 49.22], [6.63, 6.98, 49.0], [5.14, 5.43, 46.68], [0.43, 3.63, 46.76], [1.61, 5.33, 44.73], [6.56, 7.02, 44.73], [5.32, 5.33, 42.61], [0.37, 3.65, 42.61], [1.61, 5.33, 40.5], [6.56, 7.02, 40.5], [5.32, 5.33, 38.39], [0.37, 3.65, 38.39], [1.61, 5.33, 36.28], [6.56, 7.02, 36.28], [5.59, 5.32, 34.21], [0.35, 3.63, 34.22], [1.67, 5.19, 31.92], [6.57, 7.02, 32.06], [5.51, 5.23, 30.2], [0.38, 3.74, 29.88], [0.22, 8.79, 50.85], [2.94, 6.98, 51.11], [4.02, 8.75, 49.22], [1.67, 0.25, 49.0], [0.18, 8.79, 46.68], [2.91, 6.99, 46.76], [4.08, 8.7, 44.73], [1.61, 0.28, 44.73], [0.37, 8.7, 42.61], [2.85, 7.02, 42.61], [4.08, 8.7, 40.5], [1.61, 0.28, 40.5], [0.37, 8.7, 38.39], [2.85, 7.02, 38.39], [4.08, 8.7, 36.28], [1.61, 0.28, 36.28], [0.59, 8.59, 34.32], [2.84, 7.02, 34.23], [4.29, 8.67, 31.94], [1.66, 0.34, 31.9], [0.84, 8.73, 29.93], [2.9, 6.93, 30.06], [2.7, 2.06, 50.85], [5.42, 0.25, 51.11], [6.5, 2.02, 49.22], [4.15, 3.61, 49.0], [2.66, 2.06, 46.68], [5.39, 0.26, 46.76], [6.56, 1.97, 44.73], [4.08, 3.65, 44.73], [2.85, 1.97, 42.61], [5.32, 0.28, 42.61], [6.56, 1.97, 40.5], [4.08, 3.65, 40.5], [2.85, 1.97, 38.39], [5.32, 0.28, 38.39], [6.56, 1.97, 36.28], [4.08, 3.65, 36.28], [3.12, 1.91, 34.3], [5.33, 0.27, 34.21], [6.75, 1.98, 31.83], [4.03, 3.58, 32.11], [3.11, 1.93, 30.09], [5.35, 0.35, 29.96]], "largest_force_eV_per_A": 0.046}, "notes_on_the_results": {"warnings": ["Ba₃W₂O₉'s bare levels, and so the dipole, are those of its partly filled plane, and may be far from a real surface's. So may the line-up, where the crystals hardly bond."]}, "run_times": ["structure search with the learned potential PET-MAD and D3 (178 atoms): 474 s on 16 vCPUs (AMD EPYC).", "r²SCAN+rVV10 potentials and edges of a bulk crystal in our DFT code, 2 runs (2 to 28 atoms): 3 to 11 s each on 16 vCPUs (AMD EPYC, Intel Xeon).", "HSE06 band edges of a bulk crystal in our DFT code (28 atoms): 9 s on 60 vCPUs (AMD EPYC).", "HSE06 band edges of a bulk crystal in our DFT code (2 atoms): 5 s on 16 vCPUs (AMD EPYC).", "r²SCAN+rVV10 relaxation of a slab in our DFT code, 3 runs (66 to 178 atoms): 96 to 1,841 s each on 16 vCPUs (AMD EPYC, Intel Xeon).", "r²SCAN+rVV10 single point of a slab in our DFT code, 3 runs (66 to 178 atoms): 69 to 314 s each on 16 vCPUs (AMD EPYC, Intel Xeon)."]}